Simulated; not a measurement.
{"series": "NH₂ replaced by X (4.1 per nm², or 2/3 for each (1×1) cell of the unreconstructed face), on GaN(10-10), with one NH₂ on each top Ga and one H on each top N", "what_changes": "the halogen X", "about": "These values are gathered from the members' own records, and the series may have further members that aren't given here. A pair of members is compared in the methods that have both. The methods disagree on it if two put it in opposite orders, each by more than any stated margin, and it's otherwise too close to tell if one is within that margin. Signs are counted likewise. A percentage is null where the mean size is within the margin. Agreement between methods doesn't show that they're right.", "quantities": [{"quantity": "the mean energy of NH₂(surface) + HX(g) → X(surface) + NH₃(g), in eV", "methods_and_checks": ["r²SCAN+rVV10, on the lowest structures that a search on learned potentials and DFT's relaxations found. A mean or a change counts from the starting surface. RPBE, rev-vdW-DF2 and HSE06 are single points on the r²SCAN+rVV10 structures and lattice, and of those only rev-vdW-DF2 has dispersion. The cell keeps the untreated lattice, so a modified layer can be strained. Energies have no zero-point, thermal or spin–orbit terms, and none is a barrier. These values haven't been checked against measurements."], "members": [{"member": "F", "note": "The added atoms lie on the surface, and break none of its back bonds.", "r²SCAN+rVV10": -0.87, "RPBE": -0.98, "rev-vdW-DF2": -0.8, "HSE06": -0.89}, {"member": "Cl", "note": "The added atoms lie on the surface, and break none of its back bonds. Formed, and still on the surface: 2 NH₃ (2 bonded to an atom of the surface).", "r²SCAN+rVV10": -1.05, "RPBE": -1.0, "rev-vdW-DF2": -1.0, "HSE06": -1.04}, {"member": "Br", "note": "The added atoms lie on the surface, and break none of its back bonds. Formed, and still on the surface: 2 NH₃ (2 bonded to an atom of the surface).", "r²SCAN+rVV10": -1.08, "RPBE": -0.97, "rev-vdW-DF2": -1.02, "HSE06": -1.04}], "agreement": {"margin": 0.03, "all methods": {"on_each_member's_sign": {"agree": 3, "disagree": 0}, "on_each_pair's_order": {"agree": 0, "disagree": 0, "too_close_to_tell": 3}}, "RPBE against r²SCAN+rVV10": {"on_each_member's_sign": {"agree": 3, "disagree": 0}, "on_each_pair's_order": {"agree": 0, "disagree": 0, "too_close_to_tell": 3}, "mean_difference": 0.0167, "mean_absolute_difference_as_percent_of_the_mean_size": 9.0, "mean_absolute_difference_in_changes_between_members_as_percent_of_their_mean_size": 104.8}, "rev-vdW-DF2 against r²SCAN+rVV10": {"on_each_member's_sign": {"agree": 3, "disagree": 0}, "on_each_pair's_order": {"agree": 2, "disagree": 0, "too_close_to_tell": 1}, "mean_difference": 0.06, "mean_absolute_difference_as_percent_of_the_mean_size": 6.0, "mean_absolute_difference_in_changes_between_members_as_percent_of_their_mean_size": 9.5}, "HSE06 against r²SCAN+rVV10": {"on_each_member's_sign": {"agree": 3, "disagree": 0}, "on_each_pair's_order": {"agree": 2, "disagree": 0, "too_close_to_tell": 1}, "mean_difference": 0.01, "mean_absolute_difference_as_percent_of_the_mean_size": 2.3, "mean_absolute_difference_in_changes_between_members_as_percent_of_their_mean_size": 28.6}}}, {"quantity": "the rise of the vacuum level over the slab's inside, in eV", "methods_and_checks": ["r²SCAN+rVV10, on the lowest structures that a search on learned potentials and DFT's relaxations found. A mean or a change counts from the starting surface. RPBE, rev-vdW-DF2 and HSE06 are single points on the r²SCAN+rVV10 structures and lattice, and of those only rev-vdW-DF2 has dispersion. The cell keeps the untreated lattice, so a modified layer can be strained. Energies have no zero-point, thermal or spin–orbit terms, and none is a barrier. These values haven't been checked against measurements."], "members": [{"member": "F", "r²SCAN+rVV10": 1.52, "RPBE": 1.46, "rev-vdW-DF2": 1.48, "HSE06": 1.56}, {"member": "Cl", "r²SCAN+rVV10": 0.79, "RPBE": 0.75, "rev-vdW-DF2": 0.77, "HSE06": 0.78}, {"member": "Br", "r²SCAN+rVV10": 0.85, "RPBE": 0.8, "rev-vdW-DF2": 0.81, "HSE06": 0.83}], "agreement": {"margin": 0.03, "all methods": {"on_each_member's_sign": {"agree": 3, "disagree": 0}, "on_each_pair's_order": {"agree": 3, "disagree": 0}}, "RPBE against r²SCAN+rVV10": {"on_each_member's_sign": {"agree": 3, "disagree": 0}, "on_each_pair's_order": {"agree": 3, "disagree": 0}, "mean_difference": -0.05, "mean_absolute_difference_as_percent_of_the_mean_size": 4.7, "mean_absolute_difference_in_changes_between_members_as_percent_of_their_mean_size": 2.7}, "rev-vdW-DF2 against r²SCAN+rVV10": {"on_each_member's_sign": {"agree": 3, "disagree": 0}, "on_each_pair's_order": {"agree": 3, "disagree": 0}, "mean_difference": -0.0333, "mean_absolute_difference_as_percent_of_the_mean_size": 3.2, "mean_absolute_difference_in_changes_between_members_as_percent_of_their_mean_size": 2.7}, "HSE06 against r²SCAN+rVV10": {"on_each_member's_sign": {"agree": 3, "disagree": 0}, "on_each_pair's_order": {"agree": 3, "disagree": 0}, "mean_difference": 0.00333, "mean_absolute_difference_as_percent_of_the_mean_size": 2.2, "mean_absolute_difference_in_changes_between_members_as_percent_of_their_mean_size": 8.2}}}, {"quantity": "the energy to take off GaX₃(g), in eV", "methods_and_checks": ["r²SCAN+rVV10. Each value is one local removal from the lowest structure that a search found, with ligands from within 5 Å. What stays behind was only relaxed, so a value is an upper bound, and can jump by several eV between members with the atom that was within reach and how well its hole heals. All the methods share those structures, so their agreement doesn't make such a jump a trend in etching. None has been checked against a measurement. RPBE, rev-vdW-DF2 and HSE06 are single points on the r²SCAN+rVV10 structures and lattice, and of those only rev-vdW-DF2 has dispersion. The cell keeps the untreated lattice, so a modified layer can be strained. Energies have no zero-point, thermal or spin–orbit terms, and none is a barrier."], "members": [{"member": "F", "note": "Bonds cut: 3 Ga–N and 2 Ga–F. It had 1 of its 3 ligands, and took 2 from other atoms.", "r²SCAN+rVV10": 7.54, "RPBE": 5.59, "rev-vdW-DF2": 6.83, "HSE06": 6.82}, {"member": "Cl", "note": "Bonds cut: 3 Ga–Cl and 4 Ga–N. It had none of its 3 ligands, and took 3 from other atoms.", "r²SCAN+rVV10": 9.77, "RPBE": 7.08, "rev-vdW-DF2": 8.9, "HSE06": 8.88}, {"member": "Br", "note": "Bonds cut: 4 Ga–N and 3 Ga–Br. It had none of its 3 ligands, and took 3 from other atoms.", "r²SCAN+rVV10": 9.09, "RPBE": 6.28, "rev-vdW-DF2": 8.22, "HSE06": 8.14}], "agreement": {"margin": 0.03, "all methods": {"on_each_member's_sign": {"agree": 3, "disagree": 0}, "on_each_pair's_order": {"agree": 3, "disagree": 0}}, "RPBE against r²SCAN+rVV10": {"on_each_member's_sign": {"agree": 3, "disagree": 0}, "on_each_pair's_order": {"agree": 3, "disagree": 0}, "mean_difference": -2.48, "mean_absolute_difference_as_percent_of_the_mean_size": 28.2, "mean_absolute_difference_in_changes_between_members_as_percent_of_their_mean_size": 38.6}, "rev-vdW-DF2 against r²SCAN+rVV10": {"on_each_member's_sign": {"agree": 3, "disagree": 0}, "on_each_pair's_order": {"agree": 3, "disagree": 0}, "mean_difference": -0.817, "mean_absolute_difference_as_percent_of_the_mean_size": 9.3, "mean_absolute_difference_in_changes_between_members_as_percent_of_their_mean_size": 7.2}, "HSE06 against r²SCAN+rVV10": {"on_each_member's_sign": {"agree": 3, "disagree": 0}, "on_each_pair's_order": {"agree": 3, "disagree": 0}, "mean_difference": -0.853, "mean_absolute_difference_as_percent_of_the_mean_size": 9.7, "mean_absolute_difference_in_changes_between_members_as_percent_of_their_mean_size": 10.3}}}]}